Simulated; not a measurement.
{"series": "In clusters on Co(0001)", "what_changes": "the number of atoms", "about": "These values are gathered from the members' own records, and the series may have further members that aren't given here. A pair of members is compared in the methods that have both. The methods disagree on it if two put it in opposite orders, each by more than any stated margin, and it's otherwise too close to tell if one is within that margin. Signs are counted likewise. A percentage is null where the mean size is within the margin. Agreement between methods doesn't show that they're right.", "quantities": [{"quantity": "binding of the last atom, against a lone adatom, in eV", "methods_and_checks": ["Slab DFT in our DFT code, on the lowest flat and heaped clusters that a search with learned potentials and DFT found. Each semilocal method relaxed those, and any hybrid's or VASP's values are single points. A positive binding is a gain. One that breaks or much stretches a bond of the slab counts as reacted, and is used only where no other was found, or where most clusters react. A cluster is heaped if an atom sits on top of others, or stands over 1.2 Å above one and clearly further from the slab, so an upright one counts. Any other is called flat, and can be tilted, puckered or even three-dimensional. Either may be a saddle. This method missed our own marks against measurements. In r²SCAN+rVV10, dimers' binding on metals had a median error of 47% (0.09 eV; always guessing the measured median gives 34%), too strong in 6 of 14, with the right sign in 10 of 11 changes over 0.1 eV. Lone atoms' binding, nearly all on metals, had a median error of 26% (0.53 eV; always guessing the measured median gives 15%), too strong in 21 of 26, with the right sign in 48 of 62 changes over 0.1 eV. Whether the flat cluster of six is the lower gave the observed wetting in 50 of 59 pairs, and wrongly said 'wets' in 9 and 'does not wet' in 0, while guessing that metals alone are wetted gets 50. No nitride, silica or passivated face was among these. The search can miss a form's lowest cluster, and the slab, its mesh or a sheet's cell can be too small. A search of twice the effort from another seed, on 25 random pairs whose surface mostly stays intact, ended over 0.1 eV lower for 8 of 129 structures and as much higher for 1 (by at most 1.2 eV, or 11% of that one's binding against free atoms). It found 6 forms that the first hadn't, and missed 3. With a denser mesh (and a metal one layer thicker) or a wider sheet, the binding per atom of 12 clusters of four against free atoms moved by at most 0.09 eV (2%). Heaped less flat moved by at most 0.11 eV (10% of its mean size), but for one case whose new search missed the lowest heap, by 2.0 eV."], "members": [{"member": "2 atoms", "RPBE": 0.03, "r²SCAN+rVV10": 0.03}, {"member": "3 atoms", "RPBE": 0.08, "r²SCAN+rVV10": 0.1}, {"member": "4 atoms", "RPBE": 0.11, "r²SCAN+rVV10": 0.17}], "agreement": {"margin": 0.05, "r²SCAN+rVV10 against RPBE": {"on_each_member's_sign": {"agree": 2, "disagree": 0, "too_close_to_tell": 1}, "on_each_pair's_order": {"agree": 1, "disagree": 0, "too_close_to_tell": 2}, "mean_difference": 0.0267, "mean_absolute_difference_as_percent_of_the_mean_size": 36.4, "mean_absolute_difference_in_changes_between_members_as_percent_of_their_mean_size": 75.0}}}]}